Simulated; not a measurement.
{"material": "Pm-3m FeNi₃(100) on R-3c AlF₃(01-12)", "family": "metals on semiconductors and insulators", "design": {"substrate": "AlF3", "film": "FeNi3", "fit": 1}, "method": "One abrupt interface between two stoichiometric slabs in vacuum, at 0 K, with the film strained to the substrate. Indices are on the axes of each space group's standard setting. Each crystal was relaxed beforehand in r²SCAN+rVV10 in VASP. The learned potential PET-MAD ranked its faces and endings, and with D3 chose the arrangement, and but for magnetic metals and some other magnets set the film's thinning and inner displacements and each slab's far face, which DFT holds as they are. r²SCAN+rVV10 in our DFT code (PAW, 480 eV, dipole correction) relaxed up to 6 Å on each side of the interface, and the same atoms of each slab alone, for up to three pairs of endings. The values are those of the pair with the highest work of separation less the cost of its two cuts, which is the potential's less what the bare slabs gain in DFT. Band edges are those of the unstrained bulk crystals in HSE06, plus any spin–orbit shift from r²SCAN in VASP, lined up by the atoms' potentials in each slab's middle, and followed to the interface along any field there.", "check_against_measurements": {"summary": "The barriers were compared with published measurements on 249 pairs, whatever face was measured and with a pair's two barriers related by its measured gap, and were 0.45 eV off for electrons and 0.53 for holes (root mean square), with the largest misses on wide gaps. Their differences between two substrates under one metal beat predicting none, though for electrons only narrowly without the gaps of over 5 eV, but those between two metals on one substrate didn't: they were 0.44 eV off against 0.38, though 70% of those measured at 0.2 eV or more had the right sign. The works were compared with those of 62 pairs, mostly from liquid drops on ceramics or glass and then raised by 28% (the median by which the solid metals' calculated surface energies exceed their liquids' measured surface tensions), and were 0.76 J/m² too high on average, most of all on nitrides, SiC and diamond, and their differences were worse than predicting none (1.04 against 0.54 J/m²). The dipole is unchecked. Where two metals' barriers were calculated to differ by 0.65 eV or more, the measured difference was typically a third of that, so a ranking of metals is the calculation's, and may not hold in real contacts. The 25 electron barriers that were calculated at 0.6 eV or less, with 1.5 eV or more for holes, were 0.5 eV too low on average. About a fifth of the library was added after this comparison: most of its magnets, ordered alloys and semimetals, every crystal of over 24 atoms, and those with Pr, Nd or a noble gas. Eleven electron barriers with those metals, seven of them Cr's, were then 0.77 eV off, or 0.43 without Cr on BN, which was 2.2 eV too low. Three more were stopped unfinished.", "properties": {"electron barrier": {"bar": "missed, with an error in a change of substrate of 0.63 eV, against a bar of 0.40 and 1.31 for predicting no change", "least_change_taken_as_resolved": "0.65 eV"}, "hole barrier": {"bar": "missed, with an error in a change of substrate of 0.80 eV, against a bar of 0.40 and 1.71 for predicting no change", "least_change_taken_as_resolved": "0.8 eV"}}, "failed": {"a barrier's change between two metals on one substrate": "an error of 0.44 eV, against a bar of 0.40 and 0.38 for predicting no change", "work of separation": "an error in a change of 1.04 J/m², against a bar of 0.45 and 0.54 for predicting no change"}}, "known_limit": "Against measurements of liquid metals on crystals with a gap, this method's works of separation did worse than predicting no change. They are those of ideal, clean faces, and can be many times the measured ones, above all on diamond, SiC and nitrides. Our DFT code often warns that a k-mesh, which is shifted off Γ, lacks the crystal's symmetry. For 107 bulk crystals with that warning, the HSE06 gaps were within 0.1 eV of VASP's. Its effect on the slabs is untested.", "warnings": ["Nothing tests how far the two crystals would react in time, or whether this interface could be grown. Other faces, endings or oxygen contents can give very different values."], "caution": "Some of these results are doubtful; see the notes after them.", "substrate": {"formula": "AlF3", "space_group": "R-3c", "lattice_lengths_A": [4.795, 4.795, 12.48], "face": "(01-12)", "cells_in_the_ending": 1, "outer_planes_before_relaxing": "F, F₂ at 1.4 Å, Al₂ at 1.7 Å, F₂ at 2.1 Å (the cut goes through a plane of F₂, and leaves it partly filled, with F)", "on_the_relaxed_bare_face": "each element's outermost atom lies at a depth of 0.0 Å for F and 1.6 Å for Al", "hse06_gap_eV": 10.75, "r2scan_rvv10_gap_without_spin_orbit_coupling_eV": 9.22, "spin_orbit_coupling_included": false, "bare_ionisation_energy_eV": 13.55, "bare_electron_affinity_eV": 2.8}, "film": {"formula": "FeNi3", "space_group": "Pm-3m", "lattice_lengths_A": [3.505, 3.505, 3.505], "face": "(100)", "cells_in_the_ending": 1, "outer_planes_before_relaxing": "FeNi, Ni₂ at 1.8 Å", "on_the_relaxed_bare_face": "each element's outermost atom lies at a depth of 0.0 Å for Fe and 0.1 Å for Ni", "note": "The lattice lengths are the unstrained crystal's, and the bare levels the strained film's.", "bare_work_function_eV": 4.89}, "fit": "2 cells of FeNi₃(100) on 1 of AlF₃(01-12), with [01-1] along [2-1-10], in 24.0 Å² and 80 atoms; the film is strained by +0.8% and −3.2% in the plane and +1.3% along its normal", "values": {"electron_barrier_eV": 1.91, "hole_barrier_eV": 8.83, "work_of_separation_J_per_m2": 0.55, "shortest_distance_across_A": 2.03, "interface_dipole_eV": 0.17}, "standard_errors": {}, "definitions": {"electron_barrier_eV": "The substrate's conduction edge less the Fermi level.", "hole_barrier_eV": "The Fermi level less the substrate's valence edge.", "work_of_separation_J_per_m2": "The energy to part the interface into two relaxed slabs, with the film still strained.", "shortest_distance_across_A": "The shortest distance between an atom of the substrate and one of the film.", "interface_dipole_eV": "How far joining raises the film's levels against the substrate's, from where a common vacuum level puts them."}, "search": ["the learned potential PET-MAD, with D3's dispersion, relaxed 32 placings of 2 pairs of endings, and has a work of separation of 0.68 J/m² for this one", "AlF₃ ends, before relaxing and in one cell of its face, in F, F₂ at 1.4 Å, Al₂ at 1.7 Å, F₂ at 2.1 Å (the cut goes through a plane of F₂, and leaves it partly filled, with F)", "FeNi₃ ends, before relaxing and in one cell of its face, in FeNi, Ni₂ at 1.8 Å", "the potential has no spin, and was given Cr in place of Fe", "in the search, ferromagnetic FeNi₃ kept its bulk's structure throughout"], "other_endings": ["in the same DFT with FeNi₃ ending in Ni₂, FeNi at 1.8 Å, which ranks 0.04 J/m² behind: electron barrier 2.15 eV, hole barrier 8.60 eV, dipole −0.10 eV and work of separation 0.52 J/m², with a bare work function of 4.85 eV for FeNi₃ and Ni–F nearest across (its joined cell's furthest atom, of F, moved 0.09 Å)"], "bonding": "shortest distance across 2.03 Å (Fe–F, the film's atom first); contacts within 1.17 times their covalent radii and 0.7 Å of both atoms' shortest: Fe–F 4.2 per nm² at 2.03 Å", "structure": {"cell_A": [[4.795, 0.0, 0.0], [0.0, 4.997, 0.0], [0.0, 0.0, 50.4]], "symbols": "F F F Al Al F F F F F F Al Al F F F F F F Al Al F F F F F F Al Al F F F F F F Al Al F F F F F F Al Al F F F Ni Ni Fe Ni Ni Ni Fe Ni Ni Ni Fe Ni Ni Ni Fe Ni Ni Ni Fe Ni Ni Ni Fe Ni Ni Ni Fe Ni Ni Ni Fe Ni", "substrate_atoms": 48, "positions_from_the_learned_potential_A": [[4.31, 1.12, 7.61], [1.52, 2.05, 8.99], [1.11, 4.5, 8.94], [0.03, 0.99, 9.19], [2.39, 3.46, 9.54], [3.43, 4.88, 9.66], [3.85, 2.48, 9.7], [1.85, 3.39, 11.19], [0.47, 0.88, 11.05], [3.83, 4.3, 12.49], [3.35, 1.81, 12.49], [2.4, 3.29, 12.89], [0.01, 0.79, 12.81], [0.96, 2.27, 13.2], [1.44, 4.77, 13.2], [4.31, 0.69, 14.58], [2.88, 3.19, 14.58], [1.44, 1.61, 15.96], [0.96, 4.11, 15.96], [4.8, 0.59, 16.31], [2.4, 3.09, 16.31], [3.35, 4.57, 16.66], [3.84, 2.07, 16.66], [1.91, 2.99, 18.04], [0.48, 0.49, 18.04], [3.84, 3.91, 19.42], [3.35, 1.41, 19.42], [2.4, 2.89, 19.77], [4.8, 0.4, 19.77], [0.96, 1.88, 20.12], [1.44, 4.38, 20.12], [4.31, 0.3, 21.5], [2.88, 2.8, 21.5], [1.46, 1.2, 22.89], [0.96, 3.69, 22.9], [0.01, 0.19, 23.18], [2.42, 2.69, 23.22], [3.37, 4.17, 23.62], [3.85, 1.67, 23.62], [1.92, 2.59, 25.02], [0.55, 0.09, 24.93], [3.81, 3.56, 26.43], [3.35, 0.97, 26.4], [2.37, 2.48, 26.76], [0.02, 5.0, 26.57], [0.91, 1.43, 27.11], [1.35, 3.96, 27.14], [2.93, 2.37, 28.39], [4.28, 1.11, 42.79], [1.88, 1.11, 42.79], [3.08, 2.36, 41.01], [3.08, 4.85, 41.01], [4.28, 1.11, 39.24], [1.88, 1.11, 39.24], [3.08, 2.36, 37.46], [3.08, 4.85, 37.46], [4.28, 1.11, 35.68], [1.88, 1.11, 35.68], [3.08, 2.36, 33.91], [3.08, 4.85, 33.91], [4.28, 1.11, 32.13], [1.88, 1.11, 32.13], [3.08, 2.36, 30.36], [3.08, 4.85, 30.36], [1.88, 3.61, 42.79], [4.28, 3.61, 42.79], [0.69, 4.85, 41.01], [0.69, 2.36, 41.01], [1.88, 3.61, 39.24], [4.28, 3.61, 39.24], [0.69, 4.85, 37.46], [0.69, 2.36, 37.46], [1.88, 3.61, 35.68], [4.28, 3.61, 35.68], [0.69, 4.85, 33.91], [0.69, 2.36, 33.91], [1.88, 3.61, 32.13], [4.28, 3.61, 32.13], [0.69, 4.85, 30.36], [0.69, 2.36, 30.36]], "relaxed_positions_A": [[4.31, 1.12, 7.61], [1.52, 2.05, 8.99], [1.11, 4.5, 8.94], [0.03, 0.99, 9.19], [2.39, 3.46, 9.54], [3.43, 4.88, 9.66], [3.85, 2.48, 9.7], [1.85, 3.39, 11.19], [0.47, 0.88, 11.05], [3.83, 4.3, 12.49], [3.35, 1.81, 12.49], [2.4, 3.29, 12.89], [0.01, 0.79, 12.81], [0.96, 2.27, 13.2], [1.44, 4.77, 13.2], [4.31, 0.69, 14.58], [2.88, 3.19, 14.58], [1.44, 1.61, 15.96], [0.96, 4.11, 15.96], [4.8, 0.59, 16.31], [2.4, 3.09, 16.31], [3.35, 4.57, 16.66], [3.84, 2.07, 16.66], [1.91, 2.99, 18.04], [0.48, 0.49, 18.04], [3.84, 3.91, 19.42], [3.35, 1.41, 19.42], [2.4, 2.89, 19.77], [4.8, 0.4, 19.77], [0.96, 1.88, 20.12], [1.44, 4.38, 20.12], [4.31, 0.3, 21.5], [2.88, 2.8, 21.5], [1.45, 1.22, 22.87], [0.97, 3.7, 22.87], [0.01, 0.19, 23.21], [2.41, 2.69, 23.25], [3.36, 4.18, 23.58], [3.85, 1.67, 23.58], [1.93, 2.6, 24.99], [0.53, 0.1, 24.92], [3.79, 3.58, 26.36], [3.35, 1.0, 26.34], [2.38, 2.5, 26.77], [0.01, 5.01, 26.6], [0.92, 1.45, 27.06], [1.35, 3.97, 27.09], [2.95, 2.39, 28.36], [4.33, 1.09, 42.97], [1.93, 1.09, 42.97], [3.13, 2.34, 41.19], [3.13, 4.84, 41.19], [4.33, 1.09, 39.42], [1.93, 1.09, 39.42], [3.13, 2.34, 37.64], [3.13, 4.84, 37.64], [4.33, 1.09, 35.87], [1.93, 1.09, 35.87], [3.13, 2.33, 34.09], [3.13, 4.83, 34.1], [4.32, 1.09, 32.32], [1.94, 1.09, 32.31], [3.11, 2.42, 30.39], [3.15, 4.91, 30.59], [1.93, 3.59, 42.97], [4.33, 3.59, 42.97], [0.73, 4.84, 41.19], [0.73, 2.34, 41.19], [1.93, 3.59, 39.42], [4.33, 3.59, 39.42], [0.73, 4.84, 37.64], [0.73, 2.34, 37.64], [1.93, 3.59, 35.87], [4.33, 3.59, 35.87], [0.73, 4.84, 34.07], [0.74, 2.34, 34.09], [1.94, 3.58, 32.3], [4.32, 3.58, 32.31], [0.75, 4.74, 30.52], [0.71, 2.29, 30.65]], "largest_force_eV_per_A": 0.07}, "notes_on_the_results": {"warnings": ["AlF₃'s bare levels, and so the dipole, are those of its partly filled plane, and may be far from a real surface's. So may the line-up, where the crystals hardly bond."]}, "run_times": ["structure search with the learned potential PET-MAD and D3 (80 atoms): 215 s on 16 vCPUs (AMD EPYC).", "r²SCAN+rVV10 potentials and edges of a bulk crystal in our DFT code (8 atoms): 9 s on 16 vCPUs (AMD EPYC).", "HSE06 band edges of a bulk crystal in our DFT code (8 atoms): 10 s on 16 vCPUs (Intel Xeon).", "r²SCAN+rVV10 relaxation of a slab in our DFT code, 6 runs (32 to 80 atoms): 60 to 1,884 s each on 16 vCPUs (AMD EPYC, Intel Xeon).", "r²SCAN+rVV10 single point of a slab in our DFT code, 5 runs (32 to 80 atoms): 62 to 378 s each on 16 vCPUs (AMD EPYC, Intel Xeon)."]}